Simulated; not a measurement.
{"series": "Adsorption of the metal carbonyls on amorphous HfO₂ with 6.7 OH per nm²", "what_changes": "the metal", "about": "These values are gathered from the members' own records, and the series may have further members that aren't given here. A pair of members is compared in the methods that have both. The methods disagree on it if two put it in opposite orders, each by more than any stated margin, and it's otherwise too close to tell if one is within that margin. Signs are counted likewise. A percentage is null where the mean size is within the margin. Agreement between methods doesn't show that they're right.", "quantities": [{"quantity": "adsorption energy, in eV", "methods_and_checks": ["Plane-wave PAW DFT, with one adsorbate in a periodic slab's cell. A learned potential proposed the poses, r²SCAN+rVV10 relaxed the best, and the other functionals took its lowest structure, which they relaxed again on metals and left as it was elsewhere, so another form may be lower in them. Each value is for the lowest structure found in which the adsorbate stays whole, counted from the clean slab and the free adsorbate, and is negative for binding. A member that reacted in every start, or in effect in its lowest structure, is missing. Reactions weren't searched for and no barrier was calculated, so a member with no remark on a lower product may be only metastable too. Members can also differ in their cell, as each one's coverage shows, and unlike surfaces in their slab's thickness and in how fully they're ended."], "members": [{"member": "Cr(CO)6", "note": "0.8 per nm²; hydrogen-bonded, reaching below the outermost atoms; its class is unchecked against measurements", "r²SCAN+rVV10": -0.74, "rev-vdW-DF2": -0.57, "RPBE-D3": -0.72, "HSE06-D3": -0.94, "ωB97M-V": -0.8}, {"member": "Mo(CO)6", "note": "0.8 per nm²; hydrogen-bonded, reaching below the outermost atoms; its class is unchecked against measurements", "r²SCAN+rVV10": -0.75, "rev-vdW-DF2": -0.57, "RPBE-D3": -0.73, "HSE06-D3": -0.98, "ωB97M-V": -0.81}, {"member": "W(CO)6", "note": "0.8 per nm²; hydrogen-bonded, reaching below the outermost atoms; its class is unchecked against measurements", "r²SCAN+rVV10": -0.76, "rev-vdW-DF2": -0.57, "RPBE-D3": -0.74, "HSE06-D3": -1.0, "ωB97M-V": -0.82}], "agreement": {"margin": 0.05, "all methods": {"on_each_member's_sign": {"agree": 3, "disagree": 0}, "on_each_pair's_order": {"agree": 0, "disagree": 0, "too_close_to_tell": 3}}, "rev-vdW-DF2 against r²SCAN+rVV10": {"on_each_member's_sign": {"agree": 3, "disagree": 0}, "on_each_pair's_order": {"agree": 0, "disagree": 0, "too_close_to_tell": 3}, "mean_difference": 0.18, "mean_absolute_difference_as_percent_of_the_mean_size": 24.0, "mean_absolute_difference_in_changes_between_members_as_percent_of_their_mean_size": null}, "RPBE-D3 against r²SCAN+rVV10": {"on_each_member's_sign": {"agree": 3, "disagree": 0}, "on_each_pair's_order": {"agree": 0, "disagree": 0, "too_close_to_tell": 3}, "mean_difference": 0.02, "mean_absolute_difference_as_percent_of_the_mean_size": 2.7, "mean_absolute_difference_in_changes_between_members_as_percent_of_their_mean_size": null}, "HSE06-D3 against r²SCAN+rVV10": {"on_each_member's_sign": {"agree": 3, "disagree": 0}, "on_each_pair's_order": {"agree": 0, "disagree": 0, "too_close_to_tell": 3}, "mean_difference": -0.223, "mean_absolute_difference_as_percent_of_the_mean_size": 29.8, "mean_absolute_difference_in_changes_between_members_as_percent_of_their_mean_size": null}, "ωB97M-V against r²SCAN+rVV10": {"on_each_member's_sign": {"agree": 3, "disagree": 0}, "on_each_pair's_order": {"agree": 0, "disagree": 0, "too_close_to_tell": 3}, "mean_difference": -0.06, "mean_absolute_difference_as_percent_of_the_mean_size": 8.0, "mean_absolute_difference_in_changes_between_members_as_percent_of_their_mean_size": null}}}]}